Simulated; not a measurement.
{"formula": "Ti(AsO4)F", "space_group": "C2/c", "property": "Bader charges", "method": {"name": "r²SCAN, with Bader's analysis of the density", "program": "our DFT code", "known_error": "In our tests on over 100 crystals, our DFT code's and VASP's mean charges of an element differed by 0.01 e in the median, and by about 0.3 e at most, in perchlorates, where our DFT code's match a calculation with all the electrons."}, "notes": ["A Bader charge is not an oxidation state: in a salt it's usually smaller, and in an alloy it also counts how the atoms share the space.", "Our own script averages the atoms' charges, and gives any maximum of the density on a bond between two like atoms of a non-metal or metalloid to those atoms.", "The remaining notes are on the crystal's structure and ground state.", "In a wide-gap oxide of Ti, V, Nb, Ta, Mo or W, the gap in r²SCAN is typically 0 to 15% below the measured edge of absorption, by our tests."], "structure": {"cell": {"a": 7.58, "b": 7.289, "c": 7.474, "beta": 119.65}, "sites": [["Ti", "4c", 0.25, 0.25, 0], ["As", "4e", 0, 0.1342, 0.25], ["O", "8f", 0.1156, 0.2702, 0.1589], ["O", "8f", 0.1716, -0.0007, 0.9412], ["F", "4e", 0, 0.6797, 0.25]], "relaxed_in": "r²SCAN", "starting_structure": "a guess, made by putting other elements into another crystal's structure, and relaxing or resizing it with learned potentials"}, "values": {"mean_charges_e": {"Ti": 2.47, "As": 2.92, "O": -1.17, "F": -0.71}, "mean_basin_volumes_Å3": {"Ti": 6.8, "As": 7.5, "O": 15.4, "F": 13.8}}, "ground_state": {"method": "r²SCAN", "program": "our DFT code", "energy_above_hull_meV_per_atom": 0, "magnetic_order": "none"}, "run_times": {"this_property": ["Our DFT code, r²SCAN single point with Bader charges (14 atoms, 200 k-points): 16 s on 4 vCPUs (AMD EPYC)."]}}